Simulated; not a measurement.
{"material": "Fm-3m Co₂MnAl(110) on P-43m Cu₃TaS₄(110)", "family": "metals on semiconductors and insulators", "design": {"substrate": "Cu3TaS4", "film": "Co2MnAl", "fit": 1}, "method": "One abrupt interface between two stoichiometric slabs in vacuum, at 0 K, with the film strained to the substrate. Indices are on the axes of each space group's standard setting. Each crystal was relaxed beforehand in r²SCAN+rVV10 in VASP. The learned potential PET-MAD ranked its faces and endings, and with D3 chose the arrangement, and but for magnetic metals and some other magnets set the film's thinning and inner displacements and each slab's far face, which DFT holds as they are. r²SCAN+rVV10 in our DFT code (PAW, 480 eV, dipole correction) relaxed up to 6 Å on each side of the interface, and the same atoms of each slab alone, for up to three pairs of endings. The values are those of the pair with the highest work of separation less the cost of its two cuts, which is the potential's less what the bare slabs gain in DFT. Band edges are those of the unstrained bulk crystals in HSE06, plus any spin–orbit shift from r²SCAN in VASP, lined up by the atoms' potentials in each slab's middle, and followed to the interface along any field there.", "check_against_measurements": {"summary": "The barriers were compared with published measurements on 249 pairs, whatever face was measured and with a pair's two barriers related by its measured gap, and were 0.45 eV off for electrons and 0.53 for holes (root mean square), with the largest misses on wide gaps. Their differences between two substrates under one metal beat predicting none, though for electrons only narrowly without the gaps of over 5 eV, but those between two metals on one substrate didn't: they were 0.44 eV off against 0.38, though 70% of those measured at 0.2 eV or more had the right sign. The works were compared with those of 62 pairs, mostly from liquid drops on ceramics or glass and then raised by 28% (the median by which the solid metals' calculated surface energies exceed their liquids' measured surface tensions), and were 0.76 J/m² too high on average, most of all on nitrides, SiC and diamond, and their differences were worse than predicting none (1.04 against 0.54 J/m²). The dipole is unchecked. Where two metals' barriers were calculated to differ by 0.65 eV or more, the measured difference was typically a third of that, so a ranking of metals is the calculation's, and may not hold in real contacts. The 25 electron barriers that were calculated at 0.6 eV or less, with 1.5 eV or more for holes, were 0.5 eV too low on average. About a fifth of the library was added after this comparison: most of its magnets, ordered alloys and semimetals, every crystal of over 24 atoms, and those with Pr, Nd or a noble gas. Eleven electron barriers with those metals, seven of them Cr's, were then 0.77 eV off, or 0.43 without Cr on BN, which was 2.2 eV too low. Three more were stopped unfinished.", "properties": {"electron barrier": {"bar": "missed, with an error in a change of substrate of 0.63 eV, against a bar of 0.40 and 1.31 for predicting no change", "least_change_taken_as_resolved": "0.65 eV"}, "hole barrier": {"bar": "missed, with an error in a change of substrate of 0.80 eV, against a bar of 0.40 and 1.71 for predicting no change", "least_change_taken_as_resolved": "0.8 eV"}}, "failed": {"a barrier's change between two metals on one substrate": "an error of 0.44 eV, against a bar of 0.40 and 0.38 for predicting no change", "work of separation": "an error in a change of 1.04 J/m², against a bar of 0.45 and 0.54 for predicting no change"}}, "known_limit": "Against measurements of liquid metals on crystals with a gap, this method's works of separation did worse than predicting no change. They are those of ideal, clean faces, and can be many times the measured ones, above all on diamond, SiC and nitrides.", "warnings": ["r²SCAN often makes a magnetic metal's moments too large, as it may Co₂MnAl's.", "Nothing tests how far the two crystals would react in time, or whether this interface could be grown. Other faces, endings or oxygen contents can give very different values."], "caution": "Some of these results are doubtful; see the notes after them.", "substrate": {"formula": "Cu3TaS4", "space_group": "P-43m", "lattice_lengths_A": [5.448, 5.448, 5.448], "face": "(110)", "cells_in_the_ending": 1, "outer_planes_before_relaxing": "CuS, CuTaS₂ at 1.9 Å (the cut goes through a plane of Cu₂S₂, and leaves it partly filled, with CuS)", "on_the_relaxed_bare_face": "each element's outermost atom lies at a depth of 0.0 Å for S, 1.7 Å for Ta and 1.9 Å for Cu", "hse06_gap_eV": 2.85, "r2scan_rvv10_gap_without_spin_orbit_coupling_eV": 2.06, "spin_orbit_coupling_included": true, "bare_ionisation_energy_eV": 7.41, "bare_electron_affinity_eV": 4.57}, "film": {"formula": "Co2MnAl", "space_group": "Fm-3m", "lattice_lengths_A": [5.646, 5.646, 5.646], "face": "(110)", "cells_in_the_ending": 1, "outer_planes_before_relaxing": "Co₂MnAl, Co₂MnAl at 2.0 Å", "on_the_relaxed_bare_face": "each element's outermost atom lies at a depth of 0.0 Å for Co, 0.0 Å for Al and 0.1 Å for Mn", "note": "The lattice lengths are the unstrained crystal's, and the bare levels the strained film's.", "bare_work_function_eV": 5.0}, "fit": "2 cells of Co₂MnAl(110) on 1 of Cu₃TaS₄(110), with [001] along [001], in 42.0 Å² and 88 atoms; the film is strained by −3.5% and −3.5% in the plane and +3.9% along its normal", "values": {"electron_barrier_eV": 1.4, "hole_barrier_eV": 1.44, "work_of_separation_J_per_m2": 1.65, "shortest_distance_across_A": 2.08, "interface_dipole_eV": -0.97}, "standard_errors": {}, "definitions": {"electron_barrier_eV": "The substrate's conduction edge less the Fermi level.", "hole_barrier_eV": "The Fermi level less the substrate's valence edge.", "work_of_separation_J_per_m2": "The energy to part the interface into two relaxed slabs, with the film still strained.", "shortest_distance_across_A": "The shortest distance between an atom of the substrate and one of the film.", "interface_dipole_eV": "How far joining raises the film's levels against the substrate's, from where a common vacuum level puts them."}, "search": ["the learned potential PET-MAD, with D3's dispersion, relaxed 32 placings, and has a work of separation of 1.31 J/m² for this one", "Cu₃TaS₄ ends, before relaxing and in one cell of its face, in CuS, CuTaS₂ at 1.9 Å (the cut goes through a plane of Cu₂S₂, and leaves it partly filled, with CuS)", "Co₂MnAl ends, before relaxing and in one cell of its face, in Co₂MnAl, Co₂MnAl at 2.0 Å", "the potential has no spin, and was given Ni in place of Co and Cr in place of Mn", "in the search, magnetic Co₂MnAl kept its bulk's structure throughout"], "other_endings": [], "bonding": "shortest distance across 2.08 Å (Co–S, the film's atom first); contacts within 1.17 times their covalent radii and 0.7 Å of both atoms' shortest: Co–S 4.8 per nm² at 2.08–2.16 Å, Co–Cu 4.8 per nm² at 2.39–2.48 Å, Mn–S 4.8 per nm² at 2.51 Å, Al–Cu 4.8 per nm² at 2.74–2.80 Å", "magnetism": ["bulk Co₂MnAl is ferromagnetic, with 0.8 µB on Co and 2.9 µB on Mn and 4.1 µB for each formula unit, which came lowest from 10 collinear starts in VASP's r²SCAN before it was relaxed, by 54 meV for each magnetic atom; longer and non-collinear orders weren't tried, and the real crystal's may differ", "in our DFT code's spheres, which differ from VASP's, its magnetic atoms nearest the interface have 0.8 to 1.5 µB on Co and 3.3 µB on Mn, against 1.3 µB on Co and 3.2 µB on Mn at the bare face; inside the slab they have 0.9 µB on Co and 2.8 µB on Mn", "with spins started as in the bulk, the joined cell has 56.5 µB, and its parts 57.0"], "moments_of_the_structures_atoms_bohr_magnetons": [-0.0, 0.0, -0.0, -0.0, -0.0, -0.0, -0.0, -0.0, -0.0, -0.0, -0.0, -0.0, -0.0, -0.0, -0.0, -0.0, -0.0, -0.0, -0.0, -0.0, -0.0, -0.0, -0.0, -0.0, -0.0, -0.0, -0.0, -0.0, -0.0, -0.0, -0.0, -0.0, -0.0, -0.01, -0.01, -0.02, -0.01, -0.01, 0.01, 0.05, 1.3, 1.3, 3.24, -0.09, 1.02, 1.03, 2.79, -0.09, 0.86, 0.86, 2.77, -0.09, 0.89, 0.87, 2.73, -0.09, 1.0, 1.02, 2.67, -0.08, 0.98, 0.85, 3.27, -0.08, 1.3, 1.3, 3.24, -0.09, 1.02, 1.02, 2.79, -0.09, 0.86, 0.86, 2.75, -0.09, 0.92, 0.92, 2.73, -0.09, 1.0, 1.02, 2.8, -0.09, 1.48, 1.42, 3.27, -0.08], "structure": {"cell_A": [[5.448, 0.0, 0.0], [0.0, 7.705, 0.0], [0.0, 0.0, 44.8]], "symbols": "Cu S Cu Ta S S S Cu Cu S Cu Ta S S S Cu Cu S Cu Ta S S S Cu Cu S Cu Ta S S S Cu Cu S Cu Ta S S S Cu Co Co Mn Al Co Co Mn Al Co Co Mn Al Co Co Mn Al Co Co Mn Al Co Co Mn Al Co Co Mn Al Co Co Mn Al Co Co Mn Al Co Co Mn Al Co Co Mn Al Co Co Mn Al", "substrate_atoms": 40, "positions_from_the_learned_potential_A": [[2.97, 6.0, 7.35], [4.17, 4.21, 6.9], [0.02, 3.92, 8.81], [2.74, 3.85, 8.71], [1.4, 5.8, 8.9], [1.37, 2.04, 8.76], [4.04, 3.8, 10.63], [2.65, 1.92, 10.67], [2.78, 5.72, 10.75], [4.05, 7.7, 10.75], [0.0, 0.0, 12.63], [2.72, 0.0, 12.63], [1.39, 1.89, 12.63], [1.39, 5.82, 12.63], [4.06, 0.0, 14.51], [2.72, 5.78, 14.55], [2.72, 1.93, 14.55], [4.06, 3.85, 14.59], [0.0, 3.85, 16.48], [2.72, 3.85, 16.48], [1.39, 5.74, 16.48], [1.39, 1.97, 16.48], [4.06, 3.85, 18.36], [2.72, 1.93, 18.41], [2.72, 5.78, 18.41], [4.06, 0.0, 18.45], [0.0, 0.0, 20.33], [2.72, 0.0, 20.33], [1.39, 1.89, 20.33], [1.39, 5.82, 20.33], [4.06, 7.7, 22.22], [2.74, 5.74, 22.22], [2.68, 1.91, 22.28], [3.97, 3.82, 22.28], [0.09, 3.87, 23.89], [2.76, 3.87, 24.26], [1.44, 5.77, 24.1], [1.42, 1.97, 24.19], [4.4, 4.22, 25.88], [1.57, 7.66, 25.52], [0.25, 2.02, 37.9], [2.98, 2.02, 37.9], [1.61, 3.95, 37.9], [4.34, 3.95, 37.9], [2.98, 3.95, 35.83], [0.25, 3.95, 35.83], [4.34, 2.02, 35.83], [1.61, 2.02, 35.83], [0.25, 2.02, 33.76], [2.98, 2.02, 33.76], [1.61, 3.95, 33.76], [4.34, 3.95, 33.76], [2.98, 3.95, 31.68], [0.25, 3.95, 31.68], [4.34, 2.02, 31.68], [1.61, 2.02, 31.68], [0.25, 2.02, 29.61], [2.98, 2.02, 29.61], [1.61, 3.95, 29.61], [4.34, 3.95, 29.61], [2.98, 3.95, 27.54], [0.25, 3.95, 27.54], [4.34, 2.02, 27.54], [1.61, 2.02, 27.54], [0.25, 5.88, 37.9], [2.98, 5.88, 37.9], [1.61, 0.1, 37.9], [4.34, 0.1, 37.9], [2.98, 0.1, 35.83], [0.25, 0.1, 35.83], [4.34, 5.88, 35.83], [1.61, 5.88, 35.83], [0.25, 5.88, 33.76], [2.98, 5.88, 33.76], [1.61, 0.1, 33.76], [4.34, 0.1, 33.76], [2.98, 0.1, 31.68], [0.25, 0.1, 31.68], [4.34, 5.88, 31.68], [1.61, 5.88, 31.68], [0.25, 5.88, 29.61], [2.98, 5.88, 29.61], [1.61, 0.1, 29.61], [4.34, 0.1, 29.61], [2.98, 0.1, 27.54], [0.25, 0.1, 27.54], [4.34, 5.88, 27.54], [1.61, 5.88, 27.54]], "relaxed_positions_A": [[2.97, 6.0, 7.35], [4.17, 4.21, 6.9], [0.02, 3.92, 8.81], [2.74, 3.85, 8.71], [1.4, 5.8, 8.9], [1.37, 2.04, 8.76], [4.04, 3.8, 10.63], [2.65, 1.92, 10.67], [2.78, 5.72, 10.75], [4.05, 7.7, 10.75], [0.0, 0.0, 12.63], [2.72, 0.0, 12.63], [1.39, 1.89, 12.63], [1.39, 5.82, 12.63], [4.06, 0.0, 14.51], [2.72, 5.78, 14.55], [2.72, 1.93, 14.55], [4.06, 3.85, 14.59], [0.0, 3.85, 16.48], [2.72, 3.85, 16.48], [1.39, 5.74, 16.48], [1.39, 1.97, 16.48], [4.06, 3.85, 18.36], [2.72, 1.93, 18.41], [2.72, 5.78, 18.41], [4.06, 0.0, 18.45], [0.0, 0.0, 20.33], [2.72, 0.0, 20.33], [1.39, 1.89, 20.33], [1.39, 5.82, 20.33], [4.06, 7.71, 22.21], [2.72, 5.75, 22.26], [2.72, 1.96, 22.26], [3.98, 3.85, 22.29], [0.11, 3.87, 23.84], [2.76, 3.86, 24.34], [1.42, 5.76, 24.12], [1.42, 1.97, 24.12], [4.47, 3.9, 25.92], [1.48, 7.71, 25.49], [0.23, 1.98, 37.76], [2.96, 1.98, 37.76], [1.6, 3.91, 37.76], [4.32, 3.91, 37.76], [2.96, 3.91, 35.69], [0.23, 3.91, 35.69], [4.32, 1.98, 35.69], [1.6, 1.98, 35.69], [0.23, 1.98, 33.62], [2.96, 1.98, 33.62], [1.6, 3.91, 33.62], [4.32, 3.91, 33.62], [2.96, 3.91, 31.57], [0.23, 3.91, 31.57], [4.32, 1.99, 31.58], [1.6, 1.98, 31.59], [0.24, 1.98, 29.54], [2.95, 1.98, 29.53], [1.61, 3.91, 29.53], [4.31, 3.91, 29.55], [2.93, 3.9, 27.43], [0.27, 3.9, 27.58], [4.32, 1.94, 27.47], [1.6, 1.99, 27.46], [0.23, 5.83, 37.76], [2.96, 5.83, 37.76], [1.6, 0.06, 37.76], [4.32, 0.06, 37.76], [2.96, 0.06, 35.69], [0.23, 0.06, 35.69], [4.32, 5.83, 35.69], [1.6, 5.83, 35.69], [0.23, 5.83, 33.62], [2.96, 5.83, 33.62], [1.6, 0.06, 33.62], [4.32, 0.06, 33.62], [2.97, 0.06, 31.6], [0.22, 0.06, 31.6], [4.32, 5.83, 31.58], [1.6, 5.83, 31.59], [0.24, 5.83, 29.54], [2.95, 5.83, 29.53], [1.59, 0.05, 29.6], [4.32, 0.05, 29.59], [2.9, 0.05, 27.52], [0.26, 0.05, 27.55], [4.32, 5.87, 27.47], [1.6, 5.81, 27.47]], "largest_force_eV_per_A": 0.066}, "notes_on_the_results": {"warnings": ["Cu₃TaS₄'s bare levels, and so the dipole, are those of its partly filled plane, and may be far from a real surface's. So may the line-up, where the crystals hardly bond.", "The joined cell has rearranged, moving an atom of Cu in Cu₃TaS₄ by 2.4 Å, and another search could end elsewhere.", "Alone, the slab of Cu₃TaS₄ has rearranged, moving an atom of Cu by 3.3 Å. Its bare levels are that slab's, and the work is measured against it."]}, "run_times": ["structure search with the learned potential PET-MAD and D3 (88 atoms): 180 s on 16 vCPUs (AMD EPYC).", "r²SCAN+rVV10 potentials and edges of a bulk crystal in our DFT code (8 atoms): 9 s on 16 vCPUs (AMD EPYC).", "HSE06 band edges of a bulk crystal in our DFT code (8 atoms): 15 s on 16 vCPUs (AMD EPYC).", "r²SCAN+rVV10 relaxation of a slab in our DFT code, 3 runs (40 to 88 atoms): 61 to 1,533 s each on 16 vCPUs (AMD EPYC, Intel Xeon).", "r²SCAN+rVV10 single point of a slab in our DFT code (88 atoms): 473 s on 60 vCPUs (AMD EPYC).", "r²SCAN+rVV10 single point of a slab in our DFT code, 2 runs (40 to 48 atoms): 44 to 99 s each on 16 vCPUs (AMD EPYC)."]}